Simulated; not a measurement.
{"formula": "Sc3Se4", "space_group": "C2/m", "property": "plasma frequency and Fermi velocity", "method": {"name": "r²SCAN", "program": "The DFT code and BoltzTraP2 26.3.1", "known_error": "In our tests on 28 metals, its plasma frequencies missed the measured ones by 13% in the median and were mostly too high, most of all in the magnets Fe and FeSn, at 1.7 and 2.6 times the measured."}, "notes": ["BoltzTraP2 interpolated the bands from 914 irreducible k-points. The sums over the Fermi surface are at 300 K, without spin–orbit coupling. The plasma frequency is Drude's, unscreened. All electrons are taken to have one mean free path λ, which isn't calculated. Correlations that make electrons heavier are left out."], "structure": {"cell": {"a": 12.784, "b": 3.842, "c": 6.662, "beta": 101.11}, "sites": [["Sc", "2a", 0, 0, 0], ["Sc", "4i", 0.2483, 0, 0.7438], ["Se", "4i", 0.1271, 0, 0.3695], ["Se", "4i", 0.3759, 0, 0.1259]], "relaxed_in": "r²SCAN", "starting_structure": "a guess, made by putting other elements into another crystal's structure, and relaxing or resizing it with learned potentials"}, "values": {"plasma_frequency_eV": 3.05, "rms_fermi_velocity_1e5_m_per_s": 4.88, "resistivity_times_mean_free_path_1e-16_ohm_m2": 26.7, "lowest_plasma_frequency_eV": 2.63, "highest_plasma_frequency_eV": 3.46, "resistivity_times_mean_free_path_along_best_axis_1e-16_ohm_m2": 20.3, "resistivity_times_mean_free_path_along_worst_axis_1e-16_ohm_m2": 34.5}, "ground_state": {"method": "r²SCAN", "program": "dft", "energy_above_hull_meV_per_atom": 0, "magnetic_order": "none"}, "notes_on_the_results": {"notes": ["The plasma frequency is 3.46 eV along b, 2.99 at 29° from the normal to the ab plane and 2.63 at 29° from a, with a root mean square of 3.05.", "The resistivity times λ is 20.3 × 10⁻¹⁶ Ω m² along b, 29.5 at 39° from the normal to the bc plane and 34.5 at 39° from c, with a harmonic mean of 26.7."]}, "run_times": {"this_property": ["r²SCAN single point with band energies, 5 runs (7 atoms, 270 k-points): from 8 s to 13 s (both of those: bands at 320 k-points) on 16 vCPUs (AMD EPYC), summing to 55 s.", "BoltzTraP2, band interpolation and Boltzmann transport, 3 runs (7 atoms, 3 bands): from 2 s (121 irreducible k-points) to 5 s (914 irreducible k-points) on 4 vCPUs (AMD EPYC), summing to 10 s.", "Together these used 15 vCPU-minutes."]}}